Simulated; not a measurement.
{"formula": "Ra2SrPaO6", "space_group": "C2/m", "property": "orbital make-up of the electronic states", "method": {"name": "r²SCAN, with Löwdin's projections of the states", "program": "our DFT code", "known_error": "In our tests on 61 crystals, our DFT code and VASP agreed within 0.05 eV on a centre and 1 point on a share nine times in ten, but another choice of orbitals often changes a share by 10 to 60% of itself, and typically moves a centre by 0.1 eV, or by 0.3 for an early metal's d and 0.7 for a metal's p."}, "notes": ["Our DFT code projects the states on free atoms' orbitals, made orthogonal by Löwdin's method, and our own script averages over energy, so counts and shares are approximate.", "A shell's centre is the mean energy of the middle 80% of its filled states, over all its element's atoms, and its marks are the means around their 10% and 90% points. Its count includes its share of the bonds, so a formally empty shell has one too.", "What a shell has below the lowest energy that is counted, as in the 2s bands of N, O and F, is left out, so its count can be short.", "Energies are from the Fermi level, and states are counted down to −12 eV. A shell may have gaps between its marks, so its centre is a mean and needn't be a level. Weight in a distant band can pull a mark far out, and the centre too.", "In reality the 5f states of Pa are much changed by spin–orbit coupling and by correlation, which are left out, so their figures are only a rough guide.", "Densities of states are of both spins, and are converged to about 5%, except beside narrow peaks and in dips. Those at the Fermi level are averaged over about 0.1 eV, so beside a steep edge they take in its tail.", "The rest of the states lies in shells that aren't named, such as most elements' outer s, or in no orbital, as between the atoms. Most metals' empty p shells aren't projected on, so their neighbours' counts and shares take in part of that weight.", "The empty d shells of Ra and Sr are projected on for the shares, and not for the counts.", "The d shells of Ra, Sr and Pa are wide enough to take in part of the neighbours' states, so their weight in the filled states and at the Fermi level can be too high.", "The remaining notes are on the crystal's structure and ground state.", "Nearly all the compounds of Ra from which the hull is built are copies of like elements' compounds, so a missing competing phase is likelier than usual.", "Few compounds of Pa have been made, so a missing competing phase is likelier than usual.", "Without a U, r²SCAN can turn an insulating oxide or halide with moments into a metal.", "r²SCAN can give a metal moments that are too large, or that the real one lacks, and can choose the wrong order."], "caution": "The crystal's structure or ground state is in some doubt; see the notes after the results.", "structure": {"cell": {"a": 11.101, "b": 6.32, "c": 6.447, "beta": 125.32}, "sites": [["Ra", "4i", 0.2516, 0, 0.762], ["Sr", "2a", 0, 0, 0], ["Pa", "2d", 0, 0.5, 0.5], ["O", "4i", 0.269, 0, 0.3474], ["O", "8j", 0.0491, 0.2668, 0.7814]], "relaxed_in": "r²SCAN", "starting_structure": "a guess, made by putting other elements into another crystal's structure, with its cell estimated from like compounds, by learned potentials and a fit to DFT's volumes"}, "values": {"filled_shells": {"Pa 6d": {"electrons_per_atom": 1.8, "centre_eV": -2.58, "lower_mark_eV": -5.2, "upper_mark_eV": -2.1}, "Pa 5f": {"electrons_per_atom": 1.6, "centre_eV": -1.44, "lower_mark_eV": -2.0, "upper_mark_eV": -0.5}, "O 2p": {"electrons_per_atom": 4.9, "centre_eV": -1.55, "lower_mark_eV": -2.8, "upper_mark_eV": -0.4}}, "states_at_the_fermi_level_per_eV_per_atom": 0.37, "mean_states_per_eV_per_atom_in_ranges_from_the_fermi_level": {"−1.5 to 0 eV": 1.06, "−0.3 to 0 eV": 0.59, "0 to 0.3 eV": 0.33, "0 to 1.5 eV": 0.067}, "shares_at_the_fermi_level_percent": {"O 2p": 81, "Pa 5f": 6, "Ra 6d": 2, "Sr 4d": 2, "the rest": 9}, "states_at_the_fermi_level_per_eV_per_atom_of_its_element": {"Ra 6d": 0.037, "Sr 4d": 0.058, "Pa 6d": 0.003, "Pa 5f": 0.23, "O 2p": 0.5}}, "ground_state": {"method": "r²SCAN", "program": "our DFT code", "energy_above_hull_meV_per_atom": 8, "magnetic_order": "ferromagnetic", "kind_of_order_is_decided_in_this_method": false}, "notes_on_the_results": {"notes": ["Within 1.5 eV of the Fermi level the density of states, per eV and atom and averaged over about 0.1 eV, is highest (1.98) at the lower end of that range. Within 1.5 eV of the Fermi level it is lowest (0.000) at the upper end of that range.", "The remaining notes are on the crystal's structure and ground state.", "The crystal's relaxation began in space group P2_1/c with 20 atoms in the primitive cell, and ended within 0.03 Å of the higher symmetry of space group C2/m.", "The magnetic order is undecided, since the lowest states are too close to rank with confidence.", "Spin–orbit coupling takes the ground state's density of states at the Fermi level from 0.37 to 0.53 per eV per atom. So large a change may come from a sharp peak, and is then unreliable.", "Spin–orbit coupling takes the ground state's largest spin moment from 0.15 to 0.10 μB."]}, "run_times": {"this_property": ["Our DFT code, r²SCAN single point with density of states, 2 runs (20 atoms, 144 k-points, 880-point k-mesh for the density of states, spin-polarised): 2.1 to 5.6 min each on 16 vCPUs.", "Of these, the runs added for the analysis of the shells (methods run: r²SCAN) used 89 vCPU-minutes.", "Of these, the runs added for the analysis of the Fermi level (methods run: r²SCAN) used 34 vCPU-minutes.", "A calculation may also rest on runs that weren't added for it."]}}